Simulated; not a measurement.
{"formula": "Fr2Cd2Te3", "space_group": "C2/m", "property": "relaxed structure and formation energy", "method": {"name": "r²SCAN+rVV10", "program": "dft", "known_error": "On compounds with a large volume per atom in our tests, it missed measured formation enthalpies by 0.06 eV per atom and volumes by 1.7% on average."}, "notes": ["The values with spin–orbit coupling rest on a further run, with no atom moved. All the others leave it out.", "The hull is built from a list of measured and predicted phases of these elements, in the same method. Most of those were relaxed by a learned potential and then loosely by DFT, which in a few left the potential's cell as it was.", "A label such as Te1 counts that element's sites, in the structure's order.", "Our list of phases has no other structure of this formula, so none was compared.", "Nearly all the compounds of Fr from which the hull is built are copies of like elements' compounds, so a missing competing phase is likelier than usual.", "Francium has no stable isotope, so this crystal is radioactive.", "The gap in r²SCAN+rVV10 is typically 20 to 30% too narrow, by our tests.", "With spin–orbit coupling a gap in r²SCAN+rVV10 is usually too narrow, so it needn't be nearer the real one than the gap without."], "structure": {"cell": {"a": 16.635, "b": 4.711, "c": 9.672, "beta": 129.25}, "sites": [["Fr", "4i", 0.435, 0, 0.2174], ["Cd", "4i", 0.1984, 0, 0.3254], ["Te", "2a", 0, 0, 0], ["Te", "4i", 0.1828, 0, 0.612]], "relaxed_in": "r²SCAN+rVV10", "before_relaxation": {"source": "a guess, made by putting other elements into a known structure and scaling its cell", "space_group": "C2/m", "cell": {"a": 15.973, "b": 4.868, "c": 9.931, "beta": 125.7}, "sites": [["Fr", "4i", 0.45, 0, 0.2308], ["Cd", "4i", 0.1984, 0, 0.313], ["Te", "2a", 0, 0, 0], ["Te", "4i", 0.1789, 0, 0.6032]]}}, "values": {"formation_energy_eV_per_atom": -0.861, "energy_above_hull_meV_per_atom": 56, "band_gap_eV": 1.24, "gap_is_direct": false, "least_direct_gap_eV": 1.27, "density_g_per_cm3": 5.96, "volume_Å3_per_atom": 41.92, "magnetic_order": "none", "formation_energy_with_spin_orbit_eV_per_atom": -0.859, "band_gap_with_spin_orbit_eV": 1.12, "least_direct_gap_with_spin_orbit_eV": 1.13, "dimensions_of_bonding": 3, "is_polar": false, "nearest_neighbours_Å": {"Cd–Te": 2.77, "Fr–Te": 3.74}, "neighbours": {"Fr": "7 Te at 3.74 to 4.56 Å, 1 Fr at 4.43 Å and 2 Cd at 4.48 Å [1 more Te at 5.46 Å]", "Cd": "4 Te (1 at 2.77, 2 at 2.88 and 1 at 2.94 Å) [CdTe₄ tetrahedron, angles 105 to 114°]", "Te1": "2 Cd at 2.77 Å (180° apart) and 4 Fr at 3.74 Å", "Te2": "3 Cd (2 at 2.88 and 1 at 2.94 Å) and 5 Fr (2 at 4.03, 2 at 4.15 and 1 at 4.56 Å)"}, "shortest_distances_of_other_pairs_Å": {"Cd–Cd": 3.55}, "lowest_mixture_of_other_formulas": [{"formula": "Fr2Cd3Te4", "space_group": "Ibam", "share_of_atoms": 0.643, "formation_energy_eV_per_atom": -0.849, "structure_is_by_analogy": true}, {"formula": "Fr2CdTe2", "space_group": "Ibam", "share_of_atoms": 0.357, "formation_energy_eV_per_atom": -1.04, "structure_is_by_analogy": true}], "energy_above_that_mixture_meV_per_atom": 56}, "notes_on_the_results": {"notes": ["DFT reaches this structure both by itself and after a learned potential has taken the relaxation's first steps. No distortion of lower symmetry was looked for, except any that an order of spins or orbitals brings, so the crystal may be unstable against one.", "Through its 4 Te, Cd shares edges with 2 Cd, and corners with 3 Cd (Cd–Te–Cd 110 to 180°). That count leaves out Fr.", "The formation energy is relative to bcc Fr (a calculated form, as the solid has never been made), hcp Cd and trigonal Te.", "No moments survive from a start with parallel spins.", "The band gap is indirect, from the zone-boundary point k = (0, 0, 0.5) to a point near k = (0.5, 0, 0.27). At their nearest, the two edges' k-points lie 0.19 Å⁻¹ apart. The least direct gap lies at Γ. Here k is in the reciprocal axes of the conventional cell."]}, "run_times": {"relaxation_and_ground_state": ["The learned potential PET-MAD, first guess at the structure, which DFT may not use (7 atoms): 12 s on 4 vCPUs (AMD EPYC).", "r²SCAN+rVV10 single point, 3 runs (7 atoms): from 29 s (24 k-points) to 1.7 min (36 k-points, spin-polarised) on 4 vCPUs (Intel Xeon), summing to 3.9 min.", "r²SCAN+rVV10 relaxation, 3 runs (7 atoms): from 59 s (24 k-points, 2 steps) to 8.3 min (40 k-points, 13 steps) on 4 vCPUs (Intel Xeon), summing to 13 min.", "r²SCAN+rVV10 relaxation (7 atoms, 135 k-points, 4 steps): 44 s on 16 vCPUs (Intel Xeon).", "r²SCAN+rVV10 single point with band energies (7 atoms, 40 k-points, bands at 87 k-points): 20 s on 16 vCPUs (Intel Xeon).", "r²SCAN+rVV10 single point with band energies, 2 runs (7 atoms, 40 k-points): 40 s (bands at 11 k-points) and 56 s (bands at 43 k-points) on 4 vCPUs (Intel Xeon).", "r²SCAN+rVV10+SOC single point with band energies, 2 runs (7 atoms, 24 k-points): 48 s (bands at 11 k-points) and 5.8 min (with a search for the band edges over many further k-points) on 16 vCPUs (Intel Xeon).", "Together these used 3.3 vCPU-hours."]}}